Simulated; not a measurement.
{"series": "The 30° Shockley partial, in its lowest form found, in diamond-cubic and zinc-blende crystals", "what_changes": "the host", "about": "These values are gathered from the members' own records, and the series may have further members that aren't given here. A pair of members is compared in the methods that have both. The methods disagree on it if two put it in opposite orders, each by more than any stated margin, and it's otherwise too close to tell if one is within that margin. Signs are counted likewise. A percentage is null where the mean size is within the margin. Agreement between methods doesn't show that they're right.", "quantities": [{"quantity": "the excess energy in that array, in eV for each Å of line", "methods_and_checks": ["Plane-wave PAW DFT, on periodic arrays of dislocations 1 to 4 nm apart. r²SCAN relaxed the structures, and the other methods are single points. This kind of calculation missed its check against measurements. Only 4 of 11 HSE06 level depths were within a factor of 1.5 (median error 61%), and those of partials in CdTe, ZnSe and GaN, which charge each other in these cells, were 680–850% too deep. r²SCAN matched 9 of 11 imaged forms, no better than guessing, missing AlN's edge and GaN's mixed core. Two spacings in CdTe were 1% and 11% too wide. Energies and bond lengths are unchecked."], "members": [{"member": "diamond", "r²SCAN": 1.567, "HSE06": 1.594, "dielectric-dependent r²SCAN hybrid": 1.631}, {"member": "c-BN", "note": "In r²SCAN this cell has little or no gap, so its energy and structure may depend on the few k-points along the line, and a hybrid's gap or moments there can be false. The DFT code warned of uneven_filling in the dielectric-dependent r²SCAN hybrid. The DFT code warned of unstable_filling in HSE06.", "r²SCAN": 1.485, "HSE06": 1.552, "dielectric-dependent r²SCAN hybrid": 1.586}, {"member": "3C-SiC", "r²SCAN": 0.959, "HSE06": 0.946, "dielectric-dependent r²SCAN hybrid": 0.991}, {"member": "BP", "r²SCAN": 0.796, "HSE06": 0.802, "dielectric-dependent r²SCAN hybrid": 0.82}, {"member": "BAs", "r²SCAN": 0.681, "HSE06": 0.691, "dielectric-dependent r²SCAN hybrid": 0.705}, {"member": "ZnS", "r²SCAN": 0.346, "HSE06": 0.332, "dielectric-dependent r²SCAN hybrid": 0.352}, {"member": "Si", "r²SCAN": 0.423, "HSE06": 0.422, "dielectric-dependent r²SCAN hybrid": 0.435}, {"member": "GaP", "r²SCAN": 0.45, "HSE06": 0.44, "dielectric-dependent r²SCAN hybrid": 0.464}, {"member": "AlP", "r²SCAN": 0.459, "HSE06": 0.446, "dielectric-dependent r²SCAN hybrid": 0.472}, {"member": "ZnSe", "r²SCAN": 0.31, "HSE06": 0.299, "dielectric-dependent r²SCAN hybrid": 0.318}, {"member": "GaAs", "r²SCAN": 0.401, "HSE06": 0.394, "dielectric-dependent r²SCAN hybrid": 0.415}, {"member": "Ge", "r²SCAN": 0.386, "HSE06": 0.382, "dielectric-dependent r²SCAN hybrid": 0.396}, {"member": "AlAs", "r²SCAN": 0.419, "HSE06": 0.405, "dielectric-dependent r²SCAN hybrid": 0.433}, {"member": "InP", "r²SCAN": 0.34, "HSE06": 0.344, "dielectric-dependent r²SCAN hybrid": 0.354}, {"member": "InAs", "note": "In r²SCAN this cell has little or no gap, so its energy and structure may depend on the few k-points along the line, and a hybrid's gap or moments there can be false.", "r²SCAN": 0.31, "HSE06": 0.313, "LAK": 0.335}, {"member": "ZnTe", "r²SCAN": 0.282, "HSE06": 0.272, "dielectric-dependent r²SCAN hybrid": 0.288}, {"member": "GaSb", "r²SCAN": 0.316, "HSE06": 0.315, "dielectric-dependent r²SCAN hybrid": 0.326}, {"member": "AlSb", "r²SCAN": 0.322, "HSE06": 0.319, "dielectric-dependent r²SCAN hybrid": 0.333}, {"member": "CdTe", "r²SCAN": 0.202, "HSE06": 0.206, "dielectric-dependent r²SCAN hybrid": 0.211}], "agreement": {"margin": 0.005, "all methods": {"on_each_member's_sign": {"agree": 19, "disagree": 0}, "on_each_pair's_order": {"agree": 166, "disagree": 1, "too_close_to_tell": 4}}, "HSE06 against r²SCAN": {"on_each_member's_sign": {"agree": 19, "disagree": 0}, "on_each_pair's_order": {"agree": 166, "disagree": 1, "too_close_to_tell": 4}, "mean_difference": 0.00105, "mean_absolute_difference_as_percent_of_the_mean_size": 2.1, "mean_absolute_difference_in_changes_between_members_as_percent_of_their_mean_size": 4.7}, "dielectric-dependent r²SCAN hybrid against r²SCAN": {"on_each_member's_sign": {"agree": 18, "disagree": 0}, "on_each_pair's_order": {"agree": 151, "disagree": 0, "too_close_to_tell": 2}, "mean_difference": 0.0214, "mean_absolute_difference_as_percent_of_the_mean_size": 3.8, "mean_absolute_difference_in_changes_between_members_as_percent_of_their_mean_size": 5.3}}}, {"quantity": "how far the array's Kohn–Sham gap lies below the crystal's, in eV", "methods_and_checks": ["Plane-wave PAW DFT, on periodic arrays of dislocations 1 to 4 nm apart. r²SCAN relaxed the structures, and the other methods are single points. This kind of calculation missed its check against measurements. Only 4 of 11 HSE06 level depths were within a factor of 1.5 (median error 61%), and those of partials in CdTe, ZnSe and GaN, which charge each other in these cells, were 680–850% too deep. r²SCAN matched 9 of 11 imaged forms, no better than guessing, missing AlN's edge and GaN's mixed core. Two spacings in CdTe were 1% and 11% too wide. Energies and bond lengths are unchecked."], "members": [{"member": "diamond", "r²SCAN": 0.29, "HSE06": 0.23, "dielectric-dependent r²SCAN hybrid": 0.26}, {"member": "c-BN", "note": "In r²SCAN this cell has little or no gap, so its energy and structure may depend on the few k-points along the line, and a hybrid's gap or moments there can be false. The DFT code warned of uneven_filling in the dielectric-dependent r²SCAN hybrid. The DFT code warned of unstable_filling in HSE06.", "r²SCAN": 5.0, "HSE06": 5.79, "dielectric-dependent r²SCAN hybrid": 6.68}, {"member": "3C-SiC", "r²SCAN": 0.36, "HSE06": 0.4, "dielectric-dependent r²SCAN hybrid": 0.41}, {"member": "BP", "r²SCAN": 0.41, "HSE06": 0.44, "dielectric-dependent r²SCAN hybrid": 0.44}, {"member": "BAs", "r²SCAN": 0.81, "HSE06": 0.8, "dielectric-dependent r²SCAN hybrid": 0.84}, {"member": "ZnS", "r²SCAN": 1.23, "HSE06": 1.29, "dielectric-dependent r²SCAN hybrid": 1.42}, {"member": "Si", "r²SCAN": 0.18, "HSE06": 0.2, "dielectric-dependent r²SCAN hybrid": 0.19}, {"member": "GaP", "r²SCAN": 0.67, "HSE06": 0.63, "dielectric-dependent r²SCAN hybrid": 0.69}, {"member": "AlP", "r²SCAN": 1.11, "HSE06": 1.03, "dielectric-dependent r²SCAN hybrid": 1.14}, {"member": "ZnSe", "r²SCAN": 0.67, "HSE06": 0.74, "dielectric-dependent r²SCAN hybrid": 0.76}, {"member": "GaAs", "r²SCAN": 0.17, "HSE06": 0.21, "dielectric-dependent r²SCAN hybrid": 0.21}, {"member": "Ge", "r²SCAN": 0.21, "HSE06": 0.28, "dielectric-dependent r²SCAN hybrid": 0.24}, {"member": "AlAs", "r²SCAN": 1.09, "HSE06": 0.93, "dielectric-dependent r²SCAN hybrid": 1.1}, {"member": "InP", "r²SCAN": 0.51, "HSE06": 0.58, "dielectric-dependent r²SCAN hybrid": 0.57}, {"member": "InAs", "note": "In r²SCAN this cell has little or no gap, so its energy and structure may depend on the few k-points along the line, and a hybrid's gap or moments there can be false.", "r²SCAN": 0.08, "HSE06": 0.21, "LAK": 0.24}, {"member": "ZnTe", "r²SCAN": 0.6, "HSE06": 0.66, "dielectric-dependent r²SCAN hybrid": 0.74}, {"member": "GaSb", "r²SCAN": 0.14, "HSE06": 0.19, "dielectric-dependent r²SCAN hybrid": 0.18}, {"member": "AlSb", "r²SCAN": 0.65, "HSE06": 0.59, "dielectric-dependent r²SCAN hybrid": 0.67}, {"member": "CdTe", "r²SCAN": 0.4, "HSE06": 0.44, "dielectric-dependent r²SCAN hybrid": 0.46}], "agreement": {"margin": 0.03, "all methods": {"on_each_member's_sign": {"agree": 19, "disagree": 0}, "on_each_pair's_order": {"agree": 149, "disagree": 3, "too_close_to_tell": 19}}, "HSE06 against r²SCAN": {"on_each_member's_sign": {"agree": 19, "disagree": 0}, "on_each_pair's_order": {"agree": 152, "disagree": 2, "too_close_to_tell": 17}, "mean_difference": 0.0558, "mean_absolute_difference_as_percent_of_the_mean_size": 12.9, "mean_absolute_difference_in_changes_between_members_as_percent_of_their_mean_size": 18.1}, "dielectric-dependent r²SCAN hybrid against r²SCAN": {"on_each_member's_sign": {"agree": 18, "disagree": 0}, "on_each_pair's_order": {"agree": 138, "disagree": 2, "too_close_to_tell": 13}, "mean_difference": 0.139, "mean_absolute_difference_as_percent_of_the_mean_size": 17.7, "mean_absolute_difference_in_changes_between_members_as_percent_of_their_mean_size": 27.0}}}]}